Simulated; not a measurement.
{"formula": "Zr2CuAl3", "space_group": "R-3m", "property": "orbital make-up of the electronic states", "method": {"name": "r²SCAN, with Löwdin's projections of the states", "program": "our DFT code", "known_error": "In our tests on 61 crystals, our DFT code and VASP agreed within 0.05 eV on a centre and 1 point on a share nine times in ten, but another choice of orbitals often changes a share by 10 to 60% of itself, and typically moves a centre by 0.1 eV, or by 0.3 for an early metal's d and 0.7 for a metal's p."}, "notes": ["Our DFT code projects the states on free atoms' orbitals, made orthogonal by Löwdin's method, and our own script averages over energy, so counts and shares are approximate.", "A shell's centre is the mean energy of the middle 80% of its filled states, over all its element's atoms, and its marks are the means around their 10% and 90% points. Its count includes its share of the bonds, so a formally empty shell has one too.", "Energies are from the Fermi level, and states are counted down to −12 eV, or −17 for Zr 4d and Al 3p. A shell may have gaps between its marks, so its centre is a mean and needn't be a level. Weight in a distant band can pull a mark far out, and the centre too.", "Densities of states are of both spins, and are converged to about 5%, except beside narrow peaks and in dips. Those at the Fermi level are averaged over about 0.1 eV, so beside a steep edge they take in its tail.", "The rest of the states lies in shells that aren't named, such as most elements' outer s, or in no orbital, as between the atoms. Most metals' empty p shells aren't projected on, so their neighbours' counts and shares take in part of that weight."], "caution": "The crystal's structure or ground state is in some doubt; see the notes after the results.", "values": {"filled_shells": {"Zr 4d": {"electrons_per_atom": 3.2, "centre_eV": -1.67, "lower_mark_eV": -4.7, "upper_mark_eV": -0.3}, "Cu 3d": {"electrons_per_atom": 9.7, "centre_eV": -3.48, "lower_mark_eV": -4.2, "upper_mark_eV": -2.4}, "Al 3p": {"electrons_per_atom": 2.4, "centre_eV": -3.23, "lower_mark_eV": -7.1, "upper_mark_eV": -0.8}}, "states_at_the_fermi_level_per_eV_per_atom": 0.52, "mean_states_per_eV_per_atom_in_ranges_from_the_fermi_level": {"−1.5 to 0 eV": 0.66, "−0.3 to 0 eV": 0.54, "0 to 0.3 eV": 0.57, "0 to 1.5 eV": 0.38}, "shares_at_the_fermi_level_percent": {"Zr 4d": 67, "Al 3p": 18, "Cu 3d": 4, "the rest": 10}, "states_at_the_fermi_level_per_eV_per_atom_of_its_element": {"Zr 4d": 1.05, "Cu 3d": 0.12, "Al 3p": 0.19}}, "structure": {"cell": {"a": 5.311, "c": 12.464}, "sites": [["Zr", "6c", 0, 0, 0.3767], ["Cu", "3a", 0, 0, 0], ["Al", "9d", 0.5, 0, 0.5]], "relaxed_in": "r²SCAN", "starting_structure": "a guess, made by putting other elements into another crystal's structure, and relaxing or resizing it with learned potentials"}, "ground_state": {"method": "r²SCAN", "program": "our DFT code", "energy_above_hull_meV_per_atom": 0, "magnetic_order": "ferromagnetic"}, "notes_on_the_results": {"notes": ["Within 1.5 eV of the Fermi level the density of states, per eV and atom and averaged over about 0.1 eV, is highest (0.80) at −0.70 eV. Within 1.5 eV of the Fermi level it is lowest (0.24) at +1.00 eV.", "The remaining notes are on the crystal's structure and ground state.", "Learned potentials relaxed some other structures of this formula and put them higher, and DFT didn't calculate them, so one may still be lower.", "DFT often gives a metal weak moments that the real one lacks, so this one's may not be real."]}, "run_times": {"this_property": ["Our DFT code, r²SCAN single point with density of states (6 atoms, 8×8×8 k-mesh, 15×15×15 k-mesh for the density of states, spin-polarised): 20 s on 16 vCPUs (AMD EPYC)."]}}